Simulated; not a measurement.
{"material": "Pm-3m LuMg(110) on P-3m1 BaMg₂Sb₂(0001)", "family": "metals on semiconductors and insulators", "design": {"substrate": "BaMg2Sb2", "film": "LuMg", "fit": 1}, "method": "One abrupt interface between two stoichiometric slabs in vacuum, at 0 K, with the film strained to the substrate. Indices are on the axes of each space group's standard setting. Each crystal was relaxed beforehand in r²SCAN+rVV10 in VASP. The learned potential PET-MAD ranked its faces and endings, and with D3 chose the arrangement, and but for magnetic metals and some other magnets set the film's thinning and inner displacements and each slab's far face, which DFT holds as they are. r²SCAN+rVV10 in our DFT code (PAW, 480 eV, dipole correction) relaxed up to 6 Å on each side of the interface, and the same atoms of each slab alone, for up to three pairs of endings. The values are those of the pair with the highest work of separation less the cost of its two cuts, which is the potential's less what the bare slabs gain in DFT. Band edges are those of the unstrained bulk crystals in HSE06, plus any spin–orbit shift from r²SCAN in VASP, lined up by the atoms' potentials in each slab's middle, and followed to the interface along any field there.", "check_against_measurements": {"summary": "The barriers were compared with published measurements on 249 pairs, whatever face was measured and with a pair's two barriers related by its measured gap, and were 0.45 eV off for electrons and 0.53 for holes (root mean square), with the largest misses on wide gaps. Their differences between two substrates under one metal beat predicting none, though for electrons only narrowly without the gaps of over 5 eV, but those between two metals on one substrate didn't: they were 0.44 eV off against 0.38, though 70% of those measured at 0.2 eV or more had the right sign. The works were compared with those of 62 pairs, mostly from liquid drops on ceramics or glass and then raised by 28% (the median by which the solid metals' calculated surface energies exceed their liquids' measured surface tensions), and were 0.76 J/m² too high on average, most of all on nitrides, SiC and diamond, and their differences were worse than predicting none (1.04 against 0.54 J/m²). The dipole is unchecked. Where two metals' barriers were calculated to differ by 0.65 eV or more, the measured difference was typically a third of that, so a ranking of metals is the calculation's, and may not hold in real contacts. The 25 electron barriers that were calculated at 0.6 eV or less, with 1.5 eV or more for holes, were 0.5 eV too low on average. About a fifth of the library was added after this comparison: most of its magnets, ordered alloys and semimetals, every crystal of over 24 atoms, and those with Pr, Nd or a noble gas. Eleven electron barriers with those metals, seven of them Cr's, were then 0.77 eV off, or 0.43 without Cr on BN, which was 2.2 eV too low. Three more were stopped unfinished.", "properties": {"electron barrier": {"bar": "missed, with an error in a change of substrate of 0.63 eV, against a bar of 0.40 and 1.31 for predicting no change", "least_change_taken_as_resolved": "0.65 eV"}, "hole barrier": {"bar": "missed, with an error in a change of substrate of 0.80 eV, against a bar of 0.40 and 1.71 for predicting no change", "least_change_taken_as_resolved": "0.8 eV"}}, "failed": {"a barrier's change between two metals on one substrate": "an error of 0.44 eV, against a bar of 0.40 and 0.38 for predicting no change", "work of separation": "an error in a change of 1.04 J/m², against a bar of 0.45 and 0.54 for predicting no change"}}, "known_limit": "Against measurements of liquid metals on crystals with a gap, this method's works of separation did worse than predicting no change. They are those of ideal, clean faces, and can be many times the measured ones, above all on diamond, SiC and nitrides. Where our DFT code holds a lanthanide's 4f shell in the core, it uses pslibrary's PAW files with an added f projector. That projector was set by agreement with VASP, so a repeat in VASP isn't wholly independent.", "warnings": ["The 4f electrons of Lu are held in the core, as for a trivalent atom, by pslibrary's PAW files with an added f projector that was set by agreement with VASP.", "Nothing tests how far the two crystals would react in time, or whether this interface could be grown. Other faces, endings or oxygen contents can give very different values."], "substrate": {"formula": "BaMg2Sb2", "space_group": "P-3m1", "lattice_lengths_A": [4.776, 4.776, 8.149], "face": "(0001)", "cells_in_the_ending": 1, "outer_planes_before_relaxing": "Mg, Sb at 0.9 Å", "on_the_relaxed_bare_face": "each element's outermost atom lies at a depth of 0.0 Å for Mg, 0.5 Å for Sb and 2.8 Å for Ba", "hse06_gap_eV": 1.17, "r2scan_rvv10_gap_without_spin_orbit_coupling_eV": 1.16, "spin_orbit_coupling_included": true, "bare_ionisation_energy_eV": 4.18, "bare_electron_affinity_eV": 3.01}, "film": {"formula": "LuMg", "space_group": "Pm-3m", "lattice_lengths_A": [3.71, 3.71, 3.71], "face": "(110)", "cells_in_the_ending": 1, "outer_planes_before_relaxing": "LuMg, LuMg at 2.6 Å", "on_the_relaxed_bare_face": "each element's outermost atom lies at a depth of 0.0 Å for Mg and 0.3 Å for Lu", "note": "The lattice lengths are the unstrained crystal's, and the bare levels the strained film's.", "bare_work_function_eV": 3.89}, "fit": "8 cells of LuMg(110) on 8 of BaMg₂Sb₂(0001), with [1-11] along [5-4-10], in 158.0 Å² and 200 atoms; the film is strained by +3.5% and −2.0% in the plane and −0.2% along its normal", "values": {"electron_barrier_eV": 0.14, "hole_barrier_eV": 1.02, "work_of_separation_J_per_m2": 1.18, "shortest_distance_across_A": 2.83, "interface_dipole_eV": 0.73}, "standard_errors": {}, "definitions": {"electron_barrier_eV": "The substrate's conduction edge less the Fermi level.", "hole_barrier_eV": "The Fermi level less the substrate's valence edge.", "work_of_separation_J_per_m2": "The energy to part the interface into two relaxed slabs, with the film still strained.", "shortest_distance_across_A": "The shortest distance between an atom of the substrate and one of the film.", "interface_dipole_eV": "How far joining raises the film's levels against the substrate's, from where a common vacuum level puts them."}, "search": ["the learned potential PET-MAD, with D3's dispersion, relaxed 32 placings, and has a work of separation of 1.27 J/m² for this one", "BaMg₂Sb₂ ends, before relaxing and in one cell of its face, in Mg, Sb at 0.9 Å", "LuMg ends, before relaxing and in one cell of its face, in LuMg, LuMg at 2.6 Å"], "other_endings": [], "bonding": "shortest distance across 2.83 Å (Mg–Mg, the film's atom first); contacts within 1.17 times their covalent radii and 0.7 Å of both atoms' shortest: Mg–Mg 5.7 per nm² at 2.83–3.21 Å, Lu–Mg 8.2 per nm² at 2.98–3.70 Å, Mg–Sb 1.9 per nm² at 3.13–3.21 Å, Lu–Sb 5.7 per nm² at 3.16–3.78 Å", "structure": {"cell_A": [[-2.388, 12.408, 0.0], [-11.94, -4.136, 0.0], [0.0, 0.0, 48.0]], "symbols": "Mg Sb Ba Sb Mg Mg Sb Ba Sb Mg Mg Sb Ba Sb Mg Mg Sb Ba Sb Mg Mg Sb Ba Sb Mg Mg Sb Ba Sb Mg Mg Sb Ba Sb Mg Mg Sb Ba Sb Mg Mg Sb Ba Sb Mg Mg Sb Ba Sb Mg Mg Sb Ba Sb Mg Mg Sb Ba Sb Mg Mg Sb Ba Sb Mg Mg Sb Ba Sb Mg Mg Sb Ba Sb Mg Mg Sb Ba Sb Mg Mg Sb Ba Sb Mg Mg Sb Ba Sb Mg Mg Sb Ba Sb Mg Mg Sb Ba Sb Mg Mg Sb Ba Sb Mg Mg Sb Ba Sb Mg Mg Sb Ba Sb Mg Mg Sb Ba Sb Mg Lu Mg Lu Mg Lu Mg Lu Mg Lu Mg Lu Mg Lu Mg Lu Mg Lu Mg Lu Mg Lu Mg Lu Mg Lu Mg Lu Mg Lu Mg Lu Mg Lu Mg Lu Mg Lu Mg Lu Mg Lu Mg Lu Mg Lu Mg Lu Mg Lu Mg Lu Mg Lu Mg Lu Mg Lu Mg Lu Mg Lu Mg Lu Mg Lu Mg Lu Mg Lu Mg Lu Mg Lu Mg Lu Mg Lu Mg Lu Mg", "substrate_atoms": 120, "positions_from_the_learned_potential_A": [[-7.17, 1.38, 6.6], [-9.55, 2.76, 7.14], [-9.55, 0.0, 9.44], [-7.16, 1.38, 11.62], [-9.55, 2.76, 12.5], [-7.16, 1.38, 14.52], [-9.55, 2.76, 15.4], [-9.55, -0.0, 17.58], [-7.16, 1.38, 19.77], [-9.55, 2.76, 20.65], [-7.16, 1.38, 22.67], [-9.55, 2.76, 23.55], [-9.57, -0.01, 25.64], [-7.4, 1.59, 27.93], [-9.78, 3.0, 28.4], [-9.56, 5.52, 6.6], [-11.94, 6.89, 7.14], [-11.94, 4.14, 9.44], [-9.55, 5.51, 11.62], [-11.94, 6.89, 12.5], [-9.55, 5.51, 14.52], [-11.94, 6.89, 15.4], [-11.94, 4.14, 17.58], [-9.55, 5.51, 19.77], [-11.94, 6.89, 20.65], [-9.55, 5.51, 22.67], [-11.94, 6.89, 23.55], [-11.93, 4.08, 25.56], [-9.34, 5.73, 28.21], [-12.1, 6.45, 28.54], [-2.39, 1.38, 6.6], [-4.78, 2.76, 7.14], [-4.77, 0.0, 9.44], [-2.39, 1.38, 11.62], [-4.78, 2.76, 12.5], [-2.39, 1.38, 14.52], [-4.78, 2.76, 15.4], [-4.78, -0.0, 17.58], [-2.39, 1.38, 19.77], [-4.78, 2.76, 20.65], [-2.39, 1.38, 22.67], [-4.78, 2.76, 23.55], [-4.77, 0.05, 25.7], [-2.15, 1.45, 28.36], [-4.84, 2.51, 28.66], [-4.78, 5.52, 6.6], [-7.17, 6.89, 7.14], [-7.16, 4.14, 9.44], [-4.78, 5.51, 11.62], [-7.16, 6.89, 12.5], [-4.78, 5.51, 14.52], [-7.16, 6.89, 15.4], [-7.16, 4.14, 17.58], [-4.78, 5.51, 19.77], [-7.16, 6.89, 20.65], [-4.78, 5.51, 22.67], [-7.16, 6.89, 23.55], [-7.18, 4.21, 25.69], [-4.93, 5.37, 28.09], [-6.95, 7.3, 28.79], [-7.17, 9.65, 6.6], [-7.17, -1.38, 7.14], [-9.55, 8.28, 9.44], [-7.16, 9.65, 11.62], [-7.16, -1.38, 12.5], [-7.16, 9.65, 14.52], [-7.16, -1.38, 15.4], [-9.55, 8.27, 17.58], [-7.16, 9.65, 19.77], [-7.16, -1.38, 20.65], [-7.16, 9.65, 22.67], [-7.16, -1.38, 23.55], [-9.47, 8.29, 25.72], [-7.17, 10.1, 28.27], [-7.49, -1.11, 28.69], [-9.56, -2.76, 6.6], [-11.94, -1.38, 7.14], [-11.94, -4.13, 9.44], [-9.55, -2.76, 11.62], [-11.94, -1.38, 12.5], [-9.55, -2.76, 14.52], [-11.94, -1.38, 15.4], [0.0, 0.0, 17.58], [-9.55, -2.76, 19.77], [-11.94, -1.38, 20.65], [-9.55, -2.76, 22.67], [-11.94, -1.38, 23.55], [-14.3, 8.27, 25.68], [-9.35, -3.13, 28.05], [-11.44, -1.43, 28.58], [-11.94, 1.38, 6.6], [-2.39, 6.89, 7.14], [-2.39, 4.14, 9.44], [-11.94, 1.38, 11.62], [-2.39, 6.89, 12.5], [-11.94, 1.38, 14.52], [-2.39, 6.89, 15.4], [-2.39, 4.14, 17.58], [-11.94, 1.38, 19.77], [-2.39, 6.89, 20.65], [-11.94, 1.38, 22.67], [-2.39, 6.89, 23.55], [-2.4, 4.1, 25.75], [-12.0, 1.29, 28.13], [-2.55, 6.87, 28.59], [-2.39, 9.65, 6.6], [-4.78, 11.03, 7.14], [-4.77, 8.28, 9.44], [-2.39, 9.65, 11.62], [-4.78, 11.03, 12.5], [-2.39, 9.65, 14.52], [-4.78, 11.03, 15.4], [-4.78, 8.27, 17.58], [-2.39, 9.65, 19.77], [-4.78, 11.03, 20.65], [-2.39, 9.65, 22.67], [-4.78, 11.03, 23.55], [-4.87, 8.25, 25.65], [-2.42, 9.47, 27.53], [-4.39, 10.98, 28.73], [-7.41, 3.93, 41.17], [-6.81, 0.83, 41.4], [-5.47, 2.12, 38.8], [-8.75, 2.63, 38.67], [-7.41, 3.93, 36.15], [-6.82, 0.83, 36.15], [-5.49, 2.02, 33.6], [-8.65, 2.68, 33.33], [-7.38, 4.0, 30.35], [-6.77, 0.85, 30.92], [-3.53, 0.31, 41.17], [-5.32, 9.62, 41.4], [-3.98, 10.91, 38.8], [-4.87, -0.99, 38.67], [-3.53, 0.31, 36.15], [-5.32, 9.62, 36.15], [-3.98, 10.97, 33.44], [-4.82, -1.03, 33.6], [-3.53, 0.28, 30.99], [-5.4, 9.46, 31.03], [-10.09, 1.35, 41.17], [-9.5, -1.76, 41.4], [-8.16, -0.47, 38.8], [-11.44, 0.05, 38.67], [-10.1, 1.35, 36.15], [-9.5, -1.75, 36.15], [-8.15, -0.49, 33.47], [-11.43, 0.09, 33.58], [-10.16, 1.18, 30.88], [-9.58, -1.86, 30.92], [-8.6, 10.13, 41.17], [-8.0, 7.03, 41.4], [-6.67, 8.32, 38.8], [-9.94, 8.84, 38.67], [-8.61, 10.14, 36.15], [-8.01, 7.04, 36.15], [-6.59, 8.29, 33.66], [-9.91, 8.82, 33.65], [-8.48, 9.98, 31.14], [-7.98, 6.87, 31.37], [-4.72, 6.52, 41.17], [-4.12, 3.41, 41.4], [-2.79, 4.7, 38.8], [-6.06, 5.22, 38.67], [-4.73, 6.52, 36.15], [-4.13, 3.42, 36.15], [-2.79, 4.76, 33.62], [-6.19, 5.1, 33.43], [-4.64, 6.45, 31.07], [-4.21, 3.42, 31.28], [-0.84, 2.9, 41.17], [-2.63, 12.2, 41.4], [-10.84, -3.05, 38.8], [-2.18, 1.6, 38.67], [-0.85, 2.9, 36.15], [-2.64, 12.21, 36.15], [-10.86, -3.03, 33.55], [-2.25, 1.62, 33.59], [-1.06, 3.03, 31.15], [-0.05, 0.0, 30.82], [-11.29, 7.55, 41.17], [-10.69, 4.45, 41.4], [-9.35, 5.74, 38.8], [-12.63, 6.25, 38.67], [-11.29, 7.55, 36.15], [-10.7, 4.45, 36.15], [-9.44, 5.72, 33.69], [-12.69, 6.26, 33.55], [-11.11, 7.56, 31.12], [-10.66, 4.43, 30.92], [-2.03, 9.1, 41.17], [-1.44, 6.0, 41.4], [-12.04, 3.15, 38.8], [-3.38, 7.8, 38.67], [-2.04, 9.1, 36.15], [-1.44, 6.0, 36.15], [-11.96, 3.19, 33.56], [-3.29, 7.88, 33.54], [-2.11, 9.25, 30.84], [-1.39, 6.16, 31.09]], "relaxed_positions_A": [[-7.17, 1.38, 6.6], [-9.55, 2.76, 7.14], [-9.55, 0.0, 9.44], [-7.16, 1.38, 11.62], [-9.55, 2.76, 12.5], [-7.16, 1.38, 14.52], [-9.55, 2.76, 15.4], [-9.55, 0.0, 17.58], [-7.16, 1.38, 19.77], [-9.55, 2.76, 20.65], [-7.16, 1.38, 22.67], [-9.55, 2.76, 23.55], [-9.56, 0.01, 25.69], [-7.38, 1.62, 27.98], [-9.76, 3.02, 28.44], [-9.56, 5.52, 6.6], [-11.94, 6.89, 7.14], [-11.94, 4.14, 9.44], [-9.55, 5.51, 11.62], [-11.94, 6.89, 12.5], [-9.55, 5.51, 14.52], [-11.94, 6.89, 15.4], [-11.94, 4.14, 17.58], [-9.55, 5.51, 19.77], [-11.94, 6.89, 20.65], [-9.55, 5.51, 22.67], [-11.94, 6.89, 23.55], [-11.94, 4.09, 25.6], [-9.38, 5.78, 28.41], [-12.17, 6.65, 28.58], [-2.39, 1.38, 6.6], [-4.78, 2.76, 7.14], [-4.77, 0.0, 9.44], [-2.39, 1.38, 11.62], [-4.78, 2.76, 12.5], [-2.39, 1.38, 14.52], [-4.78, 2.76, 15.4], [-4.78, 0.0, 17.58], [-2.39, 1.38, 19.77], [-4.78, 2.76, 20.65], [-2.39, 1.38, 22.67], [-4.78, 2.76, 23.55], [-4.75, 0.08, 25.74], [-2.2, 1.46, 28.39], [-4.83, 2.61, 28.65], [-4.78, 5.52, 6.6], [-7.17, 6.89, 7.14], [-7.16, 4.14, 9.44], [-4.78, 5.51, 11.62], [-7.16, 6.89, 12.5], [-4.78, 5.51, 14.52], [-7.16, 6.89, 15.4], [-7.16, 4.14, 17.58], [-4.78, 5.51, 19.77], [-7.16, 6.89, 20.65], [-4.78, 5.51, 22.67], [-7.16, 6.89, 23.55], [-7.2, 4.21, 25.73], [-4.94, 5.44, 28.05], [-6.96, 7.32, 28.8], [-7.17, 9.65, 6.6], [-7.17, -1.38, 7.14], [-9.55, 8.28, 9.44], [-7.16, 9.65, 11.62], [-7.16, -1.38, 12.5], [-7.16, 9.65, 14.52], [-7.16, -1.38, 15.4], [-9.55, 8.27, 17.58], [-7.16, 9.65, 19.77], [-7.16, -1.38, 20.65], [-7.16, 9.65, 22.67], [-7.16, -1.38, 23.55], [-9.44, 8.29, 25.77], [-7.18, 10.1, 28.27], [-7.46, -1.11, 28.65], [-9.56, -2.76, 6.6], [-11.94, -1.38, 7.14], [-11.94, -4.13, 9.44], [-9.55, -2.76, 11.62], [-11.94, -1.38, 12.5], [-9.55, -2.76, 14.52], [-11.94, -1.38, 15.4], [0.0, 0.0, 17.58], [-9.55, -2.76, 19.77], [-11.94, -1.38, 20.65], [-9.55, -2.76, 22.67], [-11.94, -1.38, 23.55], [-14.3, 8.28, 25.66], [-9.39, -2.99, 27.89], [-11.52, -1.4, 28.57], [-11.94, 1.38, 6.6], [-2.39, 6.89, 7.14], [-2.39, 4.14, 9.44], [-11.94, 1.38, 11.62], [-2.39, 6.89, 12.5], [-11.94, 1.38, 14.52], [-2.39, 6.89, 15.4], [-2.39, 4.14, 17.58], [-11.94, 1.38, 19.77], [-2.39, 6.89, 20.65], [-11.94, 1.38, 22.67], [-2.39, 6.89, 23.55], [-2.38, 4.12, 25.8], [-11.99, 1.34, 28.13], [-2.57, 6.89, 28.57], [-2.39, 9.65, 6.6], [-4.78, 11.03, 7.14], [-4.77, 8.28, 9.44], [-2.39, 9.65, 11.62], [-4.78, 11.03, 12.5], [-2.39, 9.65, 14.52], [-4.78, 11.03, 15.4], [-4.78, 8.27, 17.58], [-2.39, 9.65, 19.77], [-4.78, 11.03, 20.65], [-2.39, 9.65, 22.67], [-4.78, 11.03, 23.55], [-4.87, 8.26, 25.68], [-2.4, 9.5, 27.55], [-4.41, 10.99, 28.72], [-7.4, 3.89, 41.25], [-6.8, 0.78, 41.47], [-5.47, 2.08, 38.87], [-8.74, 2.59, 38.74], [-7.41, 3.89, 36.22], [-6.81, 0.79, 36.22], [-5.5, 1.99, 33.62], [-8.69, 2.61, 33.41], [-7.39, 3.91, 30.49], [-6.77, 0.79, 30.93], [-3.52, 0.27, 41.25], [-5.31, 9.57, 41.47], [-3.97, 10.86, 38.87], [-4.86, -1.03, 38.74], [-3.53, 0.27, 36.22], [-5.32, 9.58, 36.22], [-3.96, 10.94, 33.46], [-4.82, -1.06, 33.62], [-3.5, 0.26, 31.03], [-5.38, 9.43, 31.02], [-10.09, 1.3, 41.25], [-9.49, -1.8, 41.47], [-8.15, -0.51, 38.87], [-11.43, 0.01, 38.74], [-10.09, 1.31, 36.22], [-9.5, -1.8, 36.22], [-8.15, -0.55, 33.5], [-11.38, 0.04, 33.66], [-10.17, 1.14, 30.9], [-9.6, -1.91, 30.88], [-8.6, 10.09, 41.25], [-8.0, 6.99, 41.47], [-6.66, 8.28, 38.87], [-9.94, 8.8, 38.74], [-8.6, 10.09, 36.22], [-8.01, 6.99, 36.22], [-6.57, 8.26, 33.68], [-9.87, 8.78, 33.72], [-8.5, 9.93, 31.13], [-8.01, 6.8, 31.38], [-4.71, 6.47, 41.25], [-4.12, 3.37, 41.47], [-2.78, 4.66, 38.87], [-6.06, 5.18, 38.74], [-4.72, 6.48, 36.22], [-4.12, 3.37, 36.22], [-2.76, 4.72, 33.67], [-6.17, 5.07, 33.47], [-4.63, 6.4, 31.04], [-4.14, 3.39, 31.31], [-0.83, 2.85, 41.25], [-2.62, 12.16, 41.47], [-10.84, -3.09, 38.87], [-2.18, 1.56, 38.74], [-0.84, 2.86, 36.22], [-2.63, 12.16, 36.22], [-10.85, -3.08, 33.59], [-2.28, 1.58, 33.66], [-0.98, 2.97, 31.25], [-0.02, -0.07, 30.84], [-11.28, 7.51, 41.25], [-10.68, 4.4, 41.47], [-9.35, 5.69, 38.87], [-12.62, 6.21, 38.74], [-11.29, 7.51, 36.22], [-10.69, 4.41, 36.22], [-9.44, 5.67, 33.78], [-12.71, 6.2, 33.64], [-11.14, 7.47, 31.25], [-10.63, 4.37, 31.01], [-2.03, 9.06, 41.25], [-1.43, 5.95, 41.47], [-12.03, 3.11, 38.87], [-3.37, 7.76, 38.74], [-2.04, 9.06, 36.22], [-1.44, 5.96, 36.22], [-11.99, 3.13, 33.64], [-3.3, 7.84, 33.57], [-2.1, 9.22, 30.82], [-1.43, 6.11, 31.1]], "largest_force_eV_per_A": 0.029}, "run_times": ["structure search with the learned potential PET-MAD and D3 (200 atoms): 202 s on 16 vCPUs (AMD EPYC).", "r²SCAN+rVV10 potentials and edges of a bulk crystal in our DFT code (5 atoms): 6 s on 16 vCPUs (AMD EPYC).", "HSE06 band edges of a bulk crystal in our DFT code (5 atoms): 8 s on 16 vCPUs (AMD EPYC).", "r²SCAN+rVV10 relaxation of a slab in our DFT code (200 atoms): 4,614 s on 60 vCPUs (Intel Xeon).", "r²SCAN+rVV10 single point of a slab in our DFT code (200 atoms): 7,148 s on 60 vCPUs (Intel Xeon).", "r²SCAN+rVV10 relaxation of a slab in our DFT code (120 atoms): 167 s on 16 vCPUs (Intel Xeon).", "r²SCAN+rVV10 single point of a slab in our DFT code (120 atoms): 495 s on 16 vCPUs (Intel Xeon).", "r²SCAN+rVV10 relaxation of a slab in our DFT code (80 atoms): 321 s on 16 vCPUs (Intel Xeon).", "r²SCAN+rVV10 single point of a slab in our DFT code (80 atoms): 470 s on 16 vCPUs (Intel Xeon)."]}